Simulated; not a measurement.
{"subject": "Diffusion of the Ti interstitial along the coincidence interface of C54 TiSi2(001) with N-terminated wurtzite AlN(000-1)", "series": ["Interstitials diffusing along the coincidence interface of C54 TiSi2(001) with N-terminated wurtzite AlN(000-1), in which the moving element changes", "Diffusion of the Ti interstitial along interfaces of TiSi2 (C54), in which the liner or cap changes"], "method": "Plane-wave PAW r²SCAN, at a cutoff of 510 eV, with no spin–orbit coupling, zero-point energy, tunnelling or entropy. The periodic cell has 153 sites and one defect, 9.5 Å from its images. Its size is fixed, as are the atoms at its second interface, 15.0 Å away through the TiSi2 and 10.1 Å on the other side. The perfect crystal's cell has 96 sites, and meshes that are about as dense. The perfect crystal's lowest form was also relaxed in r²SCAN in a cell of 384 sites. That changes its lowest energy by -0.21 eV in r²SCAN, and the segregation energies count from there. PBEsol and RPBE take r²SCAN's change. The perfect crystal's barriers are still the smaller cell's. A learned potential proposed the defect's forms and the hops between them, some of several atoms at once, from 4.5 Å into the TiSi2, where heights are negative, to 1.0 Å beyond the interface. An optimiser of ours then relaxed on r²SCAN's forces the forms that might be lowest, and the forms and saddles of the lowest routes, aiming at 0.03 eV/Å, on 6 k-points and with a Gaussian smearing of 0.25 eV. Those runs had no spin. Hops in which atoms pass from site to site in a ring round the cell, or that take an antisite about half its width from the rest of the defect, were left out. Each relaxed hop was traced from end to end, in steps that move no atom by more than about 1 Å, so a short one may have no points but its ends and its top. No frequencies were calculated. Each energy is a single point on 28 k-points, with a search for lower electronic states, extrapolated from a smearing of 0.15 eV. There the program solves a few k-points and interpolates to the rest, and the search's trials take a coarser mesh. The other methods are such single points on r²SCAN's deciding structures, on 28 k-points, scaled to their own volume of TiSi2: PBEsol (480 eV, lengths × 0.996) and RPBE (480 eV, lengths × 1.0114). Lengths, charges and moments are r²SCAN's. A route is a chain of hops that carries the defect on without end, at least partly along the named direction, and its migration barrier is its highest point over that defect's lowest form. Forms with Ti on the other element's site, beside an extra atom of that, were sought too, and a barrier counts from one if it's lowest. Hops to them weren't sought systematically, though any that turned up count, and that atom wasn't followed away. The clean interface has the crystal's composition, and a strongly bound defect may mean that a real one doesn't. Each migration barrier counts from the lowest state in its own cell, so where the interface binds the mover it can have a higher one than the crystal and still carry more.", "known_errors": "In random cases without a gap, a second search, twice as hard and on another potential, changed the easiest direction's value by 0.03 eV on average (2% of the mean value), and by over 0.1 eV in 4 of 32, and the other direction's by 0.02 eV on average (1% of the mean value), and by over 0.1 eV in 3 of 32. In tests, mostly of metals' grain boundaries, a new search in a cell of about twice the area changed the easiest direction's value by 0.15 eV on average (8% of the mean value), and by over 0.1 eV in 7 of 12, and the other direction's by 0.13 eV on average (6% of the mean value), and by over 0.1 eV in 3 of 11. One ordered boundary or interface at 0 K isn't a real one, which is more disordered and has many routes. ", "lab_check": "This sort missed its lab check, of activation energies along wires' interfaces. Differences between liners or caps were off by 0.39 eV, or 128% of their measured size. Real liners and caps are often amorphous, and ours are crystals.", "clean_interface": {"method": "r²SCAN", "surface_cells_of_wire_and_partner": [4, 9], "angle_between_their_shortest_lattice_vectors_deg": 0.1, "wire_strain_percent": 0, "partner_principal_strains_percent": [2.5, 1.9], "wire_thickness_A": 15.0, "partner_thickness_A": 10.2, "wire_atoms_in_a_full_layer": 12, "wire_atoms_added_at_the_interface": -3, "wires_outer_layers": [{"atoms": 9, "spacing_from_the_partners_first_layer_A": 1.87}], "pairs_across_the_interface": {"Si-Al": {"shortest_A": 2.66, "within_2.78_A": {"pairs_per_nm2": 6.4, "mean_A": 2.73}}, "Si-N": {"shortest_A": 1.81, "within_2.18_A": {"pairs_per_nm2": 7.6, "mean_A": 1.86}}, "Ti-Al": {"shortest_A": 2.98, "within_3.37_A": {"pairs_per_nm2": 11.4, "mean_A": 3.1}}, "Ti-N": {"shortest_A": 2.06, "within_2.77_A": {"pairs_per_nm2": 3.8, "mean_A": 2.1}}}, "work_of_parting_one_layer_within_the_wire_J_m2": 2.98, "found_by": "learned potentials' searches over translations and the number of the wire's formula units, with the lowest forms relaxed in r²SCAN. The orientation and termination were chosen, and the interface was kept sharp.", "antisites": "Unlike atoms of the wire have changed places beside the clean interface, so some may lie on the other element's sites. Sites here are named by their atoms in the clean cell. So a guest or vacancy in such an atom's place is really on the other sublattice, and its binding includes that antisite's removal, while the other element in its place restores the crystal's order."}, "doubts": ["Some of these results are doubtful; see the notes after them."], "in_the_perfect_crystal": [{"defect": "the Ti interstitial", "searched": {"PET-MAD": {"starts": 174, "forms": 8, "paths": 552}, "r²SCAN": {"forms": 6, "paths": 5, "further_tops_looked_at": 14}}, "forms": [{"form": "A", "atoms_between_sites": ["Si", "Si", "Ti"], "Ti_atom_farthest_off_a_site": {"neighbours_A": {"Si": [2.4, 2.4, 2.67, 2.67, 2.69, 2.69], "Ti": [2.5, 2.51]}, "next_atom_beyond_those_A": 3.35, "Voronoi_volume_A3": 14.2, "from_the_nearest_Ti_site_A": 2.32, "Bader_charge_e": 0.91}, "host_atoms_well_off_their_sites": 3, "over_the_lowest_form_eV": {"r²SCAN": 0.0}}, {"form": "B", "antisites": ["Ti on Si"], "atoms_between_sites": ["Si", "Si"], "Ti_atom_farthest_off_a_site": {"neighbours_A": {"Si": [2.36, 2.42, 2.47, 2.73, 2.76, 2.79, 2.93], "Ti": [2.45, 2.76, 2.81, 2.83]}, "next_atom_beyond_those_A": 3.5, "Voronoi_volume_A3": 13.5, "from_the_nearest_Ti_site_A": 2.3, "Bader_charge_e": 0.97}, "host_atoms_well_off_their_sites": 3, "over_the_lowest_form_eV": {"r²SCAN": 0.46}}, {"form": "C", "antisites": ["Ti on Si"], "atoms_between_sites": ["Si", "Si"], "Ti_atom_farthest_off_a_site": {"neighbours_A": {"Si": [2.56, 2.58, 2.66, 2.67, 2.75, 2.91, 3.05, 3.13, 3.25], "Ti": [2.58, 2.65, 2.67, 2.89, 2.89]}, "next_atom_beyond_those_A": 4.05, "Voronoi_volume_A3": 14.2, "from_the_nearest_Ti_site_A": 2.44}, "host_atoms_well_off_their_sites": 3, "over_the_lowest_form_eV": {"r²SCAN": 0.47}}, {"form": "D", "antisites": ["Ti on Si"], "atoms_between_sites": ["Si", "Si"], "Ti_atom_farthest_off_a_site": {"neighbours_A": {"Si": [2.47, 2.61, 2.63, 2.64, 2.65, 2.85, 2.86], "Ti": [2.56, 2.58, 2.61, 2.93, 2.97]}, "next_atom_beyond_those_A": 3.4, "Voronoi_volume_A3": 13.6, "from_the_nearest_Ti_site_A": 2.35}, "host_atoms_well_off_their_sites": 3, "over_the_lowest_form_eV": {"r²SCAN": 0.49}}, {"form": "E", "antisites": ["Ti on Si"], "atoms_between_sites": ["Si", "Si"], "Ti_atom_farthest_off_a_site": {"neighbours_A": {"Si": [2.37, 2.48, 2.53, 2.66, 2.74], "Ti": [2.52, 2.58, 2.72, 2.79]}, "next_atom_beyond_those_A": 3.12, "Voronoi_volume_A3": 13.7, "from_the_nearest_Ti_site_A": 2.37}, "host_atoms_well_off_their_sites": 3, "over_the_lowest_form_eV": {"r²SCAN": 0.75}}, {"form": "F", "atoms_between_sites": ["Si", "Si", "Ti"], "Ti_atom_farthest_off_a_site": {"neighbours_A": {"Si": [2.38, 2.43, 2.6, 2.67, 2.74, 2.97], "Ti": [2.42, 2.6]}, "next_atom_beyond_those_A": 3.14, "Voronoi_volume_A3": 14.7, "from_the_nearest_Ti_site_A": 2.17}, "host_atoms_well_off_their_sites": 3, "over_the_lowest_form_eV": {"r²SCAN": 1.16}}], "main_hops": [{"hop": 1, "between_forms": ["A", "B"], "atoms_that_move_A": [["Ti", 1.14], ["Si", 1.06], ["Si", 1.06]], "Ti_at_the_top": {"neighbours_A": {"Si": [2.35, 2.41, 2.52, 2.77, 2.83], "Ti": [2.44, 2.68, 2.86, 2.95]}, "next_atom_beyond_those_A": 2.99, "Voronoi_volume_A3": 13.8}, "top_over_its_two_ends_eV": {"r²SCAN": [0.53, 0.06]}, "top_over_the_lowest_form_eV": {"r²SCAN": 0.53}}, {"hop": 2, "between_forms": ["E", "C"], "atoms_that_move_A": [["Si", 1.26], ["Si", 1.23], ["Si", 0.93]], "Si_at_the_top": {"neighbours_A": {"Si": [2.24, 2.28, 2.39, 2.68], "Ti": [2.44, 2.54, 2.61, 2.7]}, "next_atom_beyond_those_A": 2.98, "Voronoi_volume_A3": 12.9, "Bader_charge_e": -0.85}, "top_over_its_two_ends_eV": {"r²SCAN": [0.09, 0.37]}, "top_over_the_lowest_form_eV": {"r²SCAN": 0.84}}, {"hop": 3, "between_forms": ["B", "C"], "atoms_that_move_A": [["Si", 1.98], ["Si", 1.62], ["Si", 1.29], ["Si", 0.99], ["Ti", 0.95]], "Si_at_the_top": {"neighbours_A": {"Si": [2.21, 2.24, 2.29, 2.32], "Ti": [2.52, 2.55, 2.59, 2.83]}, "next_atom_beyond_those_A": 3.37, "Voronoi_volume_A3": 12.3, "Bader_charge_e": -0.99}, "top_over_its_two_ends_eV": {"r²SCAN": [0.58, 0.57]}, "top_over_the_lowest_form_eV": {"r²SCAN": 1.04}}, {"hop": 4, "between_forms": ["A", "E"], "atoms_that_move_A": [["Si", 1.9], ["Ti", 1.16], ["Si", 1.13], ["Si", 1.01]], "Si_at_the_top": {"neighbours_A": {"Si": [2.24, 2.33, 2.58], "Ti": [2.42, 2.42, 2.54, 2.78]}, "next_atom_beyond_those_A": 2.95, "Voronoi_volume_A3": 13.3}, "top_over_its_two_ends_eV": {"r²SCAN": [1.08, 0.33]}, "top_over_the_lowest_form_eV": {"r²SCAN": 1.08}}], "lowest_route_in_any_direction": {"hops_in_a_repeat": 8, "repeat_A": 4.88, "highest_hop": 4, "migration_barrier_eV": {"r²SCAN": 1.08, "PBEsol": 1.09, "RPBE": 0.95}}}], "at_the_interface": [{"defect": "the Ti interstitial", "searched": {"PET-MAD": {"starts": 357, "forms": 76, "paths": 944}, "r²SCAN": {"forms": 10, "paths": 4, "further_tops_looked_at": 14}}, "forms": [{"form": "A", "antisites": ["Ti on Si"], "atoms_between_sites": ["Si"], "Ti_atom_farthest_off_a_site": {"height_A": -1.07, "neighbours_A": {"N": [2.03]}, "next_atom_beyond_those_A": 2.57, "Voronoi_volume_A3": 16.2, "from_the_nearest_Ti_site_A": 2.56, "Bader_charge_e": 1.09, "moment_muB": 0.41}, "host_atoms_well_off_their_sites": 2, "over_the_lowest_form_eV": {"r²SCAN": 0.0}}, {"form": "B", "antisites": ["Ti on Si"], "atoms_between_sites": ["Si"], "Ti_atom_farthest_off_a_site": {"height_A": -2.66, "neighbours_A": {"Si": [2.55, 2.56, 2.65, 2.68, 2.73, 2.8, 2.99], "Ti": [2.82, 2.85, 2.86, 3.0]}, "next_atom_beyond_those_A": 3.4, "Voronoi_volume_A3": 15.7, "from_the_nearest_Ti_site_A": 2.73, "Bader_charge_e": 1.19}, "host_atoms_well_off_their_sites": 2, "over_the_lowest_form_eV": {"r²SCAN": 0.27}}, {"form": "C", "antisites": ["Ti on Si"], "atoms_between_sites": ["Si", "Si", "Si"], "Ti_atom_farthest_off_a_site": {"height_A": -1.01, "neighbours_A": {"N": [2.02]}, "next_atom_beyond_those_A": 2.55, "Voronoi_volume_A3": 16.2, "from_the_nearest_Ti_site_A": 2.73, "Bader_charge_e": 1.17, "moment_muB": 0.45}, "host_atoms_well_off_their_sites": 2, "over_the_lowest_form_eV": {"r²SCAN": 0.3}}, {"form": "D", "antisites": ["Ti on Si"], "atoms_between_sites": ["Si"], "Ti_atom_farthest_off_a_site": {"height_A": -2.8, "neighbours_A": {"Si": [2.46, 2.48, 2.62, 2.75, 2.76, 2.82, 2.9, 3.02], "Ti": [2.6, 2.88, 2.97]}, "next_atom_beyond_those_A": 3.29, "Voronoi_volume_A3": 15.1, "from_the_nearest_Ti_site_A": 2.42}, "host_atoms_well_off_their_sites": 2, "over_the_lowest_form_eV": {"r²SCAN": 0.37}}, {"form": "E", "antisites": ["Ti on Si"], "atoms_between_sites": ["Si"], "Ti_atom_farthest_off_a_site": {"height_A": -2.86, "neighbours_A": {"Si": [2.47, 2.48, 2.65, 2.71, 2.77, 2.85, 2.88], "Ti": [2.59, 2.85, 2.93]}, "next_atom_beyond_those_A": 3.12, "Voronoi_volume_A3": 15.1, "from_the_nearest_Ti_site_A": 2.41}, "host_atoms_well_off_their_sites": 2, "over_the_lowest_form_eV": {"r²SCAN": 0.4}}, {"form": "F", "atoms_between_sites": ["Ti"], "Ti_atom_farthest_off_a_site": {"height_A": -0.83, "neighbours_A": {"N": [2.31, 2.53, 2.61], "Si": [2.43, 2.47, 2.54, 2.63, 2.63, 2.89], "Al": [2.83]}, "next_atom_beyond_those_A": 3.0, "Voronoi_volume_A3": 14.0, "from_the_nearest_Ti_site_A": 3.02, "Bader_charge_e": 1.26}, "host_atoms_well_off_their_sites": 1, "over_the_lowest_form_eV": {"r²SCAN": 0.41}}, {"form": "G", "atoms_between_sites": ["Si", "Si", "Ti", "Ti"], "Ti_atom_farthest_off_a_site": {"height_A": -2.66, "neighbours_A": {"Si": [2.62, 2.64, 2.66, 2.66, 2.68, 2.68, 2.79, 2.84, 3.18], "Ti": [2.79, 2.91, 3.21]}, "next_atom_beyond_those_A": 3.43, "Voronoi_volume_A3": 15.6, "from_the_nearest_Ti_site_A": 2.42, "Bader_charge_e": 1.29}, "host_atoms_well_off_their_sites": 2, "over_the_lowest_form_eV": {"r²SCAN": 0.78}}, {"form": "H", "atoms_between_sites": ["Si", "Ti"], "Ti_atom_farthest_off_a_site": {"height_A": -0.91, "neighbours_A": {"N": [2.4, 2.45, 2.8], "Si": [2.44, 2.45, 2.53, 2.55, 2.66], "Al": [2.86]}, "next_atom_beyond_those_A": 3.06, "Voronoi_volume_A3": 14.4, "from_the_nearest_Ti_site_A": 3.24, "Bader_charge_e": 1.23}, "host_atoms_well_off_their_sites": 2, "over_the_lowest_form_eV": {"r²SCAN": 0.81}}, {"form": "I", "atoms_between_sites": ["Ti"], "Ti_atom_farthest_off_a_site": {"height_A": -0.95, "neighbours_A": {"N": [2.42, 2.57, 2.8], "Si": [2.42, 2.47, 2.54, 2.6, 2.6, 2.82], "Al": [2.59], "Ti": [3.0]}, "next_atom_beyond_those_A": 3.36, "Voronoi_volume_A3": 14.1, "from_the_nearest_Ti_site_A": 2.92, "Bader_charge_e": 1.21}, "host_atoms_well_off_their_sites": 1, "over_the_lowest_form_eV": {"r²SCAN": 0.89}}, {"form": "J", "atoms_between_sites": ["Ti"], "Ti_atom_farthest_off_a_site": {"height_A": -0.89, "neighbours_A": {"N": [2.34, 2.43, 2.72], "Si": [2.42, 2.5, 2.57, 2.72, 2.73], "Ti": [2.83], "Al": [2.87]}, "next_atom_beyond_those_A": 3.04, "Voronoi_volume_A3": 14.9, "from_the_nearest_Ti_site_A": 2.79, "Bader_charge_e": 1.28}, "host_atoms_well_off_their_sites": 1, "over_the_lowest_form_eV": {"r²SCAN": 1.0}}], "main_hops": [{"hop": 1, "between_forms": ["J", "I"], "atoms_that_move_A": [["Ti", 2.29]], "Ti_at_the_top": {"height_A": -1.0, "neighbours_A": {"N": [2.31, 2.42], "Si": [2.37, 2.41, 2.46]}, "next_atom_beyond_those_A": 2.76, "Voronoi_volume_A3": 15.1, "Bader_charge_e": 1.21}, "top_over_its_two_ends_eV": {"r²SCAN": [0.42, 0.53]}, "top_over_the_lowest_form_eV": {"r²SCAN": 1.42}}, {"hop": 2, "between_forms": ["I", "H"], "atoms_that_move_A": [["Ti", 1.84], ["Si", 1.35]], "Ti_at_the_top": {"height_A": -1.04, "neighbours_A": {"N": [2.34, 2.58], "Si": [2.38, 2.39, 2.43, 2.56]}, "next_atom_beyond_those_A": 2.86, "Voronoi_volume_A3": 14.9, "Bader_charge_e": 1.19}, "top_over_its_two_ends_eV": {"r²SCAN": [0.68, 0.76]}, "top_over_the_lowest_form_eV": {"r²SCAN": 1.57}}, {"hop": 3, "between_forms": ["J", "F"], "atoms_that_move_A": [["Ti", 3.02]], "Ti_at_the_top": {"height_A": -1.04, "neighbours_A": {"Si": [2.42, 2.43, 2.49, 2.74, 3.05, 3.12], "N": [2.44, 2.48, 3.01], "Al": [2.67], "Ti": [2.8]}, "next_atom_beyond_those_A": 3.68, "Voronoi_volume_A3": 15.5, "Bader_charge_e": 1.25}, "top_over_its_two_ends_eV": {"r²SCAN": [0.58, 1.18]}, "top_over_the_lowest_form_eV": {"r²SCAN": 1.59}}, {"hop": 4, "between_forms": ["F", "H"], "atoms_that_move_A": [["Ti", 2.52], ["Si", 1.21]], "Ti_at_the_top": {"height_A": -1.42, "neighbours_A": {"Si": [2.28, 2.35, 2.5, 2.54, 2.64], "N": [2.63], "Ti": [2.65]}, "next_atom_beyond_those_A": 3.01, "Voronoi_volume_A3": 15.1, "Bader_charge_e": 1.05}, "top_over_its_two_ends_eV": {"r²SCAN": [1.21, 0.8]}, "top_over_the_lowest_form_eV": {"r²SCAN": 1.62}}], "lowest_route_along_[110]": {"hops_in_a_repeat": 4, "repeat_A": {"[110]": 4.72, "the normal to [110]": 8.26}, "highest_hop": 4, "migration_barrier_eV": {"r²SCAN": 1.62, "PBEsol": 1.24, "RPBE": 1.39}}, "lowest_route_along_the_normal_to_[110]": {"hops_in_a_repeat": 4, "repeat_A": {"[110]": 4.72, "the normal to [110]": 8.26}, "highest_hop": 4, "migration_barrier_eV": {"r²SCAN": 1.62, "PBEsol": 1.24, "RPBE": 1.39}}}], "result": {"in the perfect crystal": {"migration_barrier_eV": {"r²SCAN": 1.08, "PBEsol": 1.09, "RPBE": 0.95}}, "along [110]": {"migration_barrier_eV": {"r²SCAN": 1.62, "PBEsol": 1.24, "RPBE": 1.39}}, "along the normal to [110]": {"migration_barrier_eV": {"r²SCAN": 1.62, "PBEsol": 1.24, "RPBE": 1.39}}, "segregation_energy_eV_negative_if_bound": {"r²SCAN": -3.16, "PBEsol": -3.07, "RPBE": -2.97}, "easiest_top_over_the_lowest_state_in_the_perfect_crystal_eV": {"r²SCAN": -1.54, "PBEsol": -1.83, "RPBE": -1.58}, "easiest_direction_less_the_perfect_crystal_eV": {"r²SCAN": 0.54, "PBEsol": 0.15, "RPBE": 0.44}, "agreement": "The methods agree on the sign. In r²SCAN, PBEsol and RPBE the migration barrier is higher along the interface. They span 0.39 eV, or 72% of the largest.", "with_the_segregation_energy_counted": {"about": "That difference plus the segregation energy is the change in the activation energy of the flux that this defect carries, while it's dilute and in equilibrium with the perfect crystal. A strongly bound one soon fills its sites, and then gains less. Another defect may carry more.", "easiest_direction_less_the_perfect_crystal_eV": {"r²SCAN": -2.62, "PBEsol": -2.92, "RPBE": -2.53}, "agreement": "The methods agree on the sign. In r²SCAN, PBEsol and RPBE that flux has a lower activation energy along the interface. They span 0.39 eV, or 13% of the largest."}, "log10_rates": {"about": "The common logarithm of (kT/h) exp(−E/kT), per second, with that migration barrier as E. The prefactor is assumed, and entropies and correlation are left out, so it may be off by a few powers of ten. It's for a defect that is already there.", "at_100_C": {"easiest direction": {"r²SCAN": -9.0, "PBEsol": -3.9, "RPBE": -5.9, "spread": 5.1}, "perfect crystal": {"r²SCAN": -1.7, "PBEsol": -1.8, "RPBE": 0.1, "spread": 1.9}}, "at_400_C": {"easiest direction": {"r²SCAN": 1.0, "PBEsol": 3.9, "RPBE": 2.7, "spread": 2.9}, "perfect crystal": {"r²SCAN": 5.1, "PBEsol": 5.0, "RPBE": 6.0, "spread": 1.0}}}}, "structures": {"of": "the Ti interstitial, at the interface, relaxed in r²SCAN", "cell_A": [[9.5153, 0.0, 0.0], [4.7153, 8.2648, 0.0], [1.3035, 1.5472, 25.1302]], "interface_at_z_A": 12.57, "symbols": "Si Si Si Si Si Si Si Si N N N N N N N N N Al Al Al Al Al Al Al Al Al Ti Ti Ti Ti Si Si Si Si Si Si Si Si Si Si Si Si Si Si Si Si Si Si Si Si Si Si Si Si Si Si Si Si Si Si Si Si Si Si Si Si Si Si Si Si Si Si Si Si Si Si N N N N N N N N N Al Al Al Al Al Al Al Al Al N N N N N N N N N Al Al Al Al Al Al Al Al Al N N N N N N N N N Al Al Al Al Al Al Al Al Al Ti Ti Ti Ti Ti Ti Ti Ti Ti Ti Ti Ti Ti Ti Ti Ti Ti Ti Ti Ti Ti Ti Ti Ti", "lowest_form_A": [[6.07, 8.25, 24.02], [8.46, 9.47, 23.87], [11.07, 8.27, 23.99], [13.36, 9.54, 24.12], [3.76, 4.09, 23.59], [6.24, 5.48, 23.87], [8.57, 3.92, 23.98], [10.75, 5.46, 23.88], [9.99, 7.76, 20.85], [8.43, 5.04, 20.83], [6.84, 2.28, 20.96], [6.82, 7.77, 20.88], [5.26, 5.02, 20.75], [3.68, 2.25, 20.75], [13.16, 7.75, 20.98], [11.58, 5.03, 20.73], [10.03, 2.28, 20.96], [10.04, 5.92, 21.36], [8.44, 3.24, 21.49], [11.55, 8.68, 21.51], [6.82, 5.91, 21.4], [5.18, 3.23, 21.4], [8.42, 8.72, 21.41], [13.19, 5.83, 21.39], [11.7, 3.24, 21.38], [14.78, 8.69, 21.55], [10.91, 2.66, 24.01], [6.25, 2.65, 23.95], [13.3, 6.86, 24.0], [8.53, 6.82, 24.01], [5.99, 5.89, 0.97], [1.37, 0.41, 0.94], [10.77, 5.88, 0.97], [6.07, 0.4, 0.98], [3.61, 1.75, 0.87], [3.7, 4.54, 0.93], [8.42, 1.75, 0.99], [8.46, 4.54, 0.95], [6.06, 4.53, 3.09], [8.37, 5.88, 3.06], [10.82, 4.5, 3.03], [3.61, 5.84, 3.11], [3.7, 0.42, 3.04], [6.02, 1.74, 3.08], [8.44, 0.42, 3.13], [1.24, 1.76, 3.04], [7.17, 3.78, 5.22], [7.22, 6.55, 5.18], [2.41, 3.78, 5.12], [11.98, 6.58, 5.18], [9.52, 7.91, 5.16], [4.86, 2.43, 5.18], [4.77, 7.92, 5.22], [9.62, 2.41, 5.21], [7.21, 2.42, 7.37], [9.55, 3.77, 7.34], [2.47, 2.5, 7.29], [4.79, 3.71, 7.31], [9.58, 6.54, 7.24], [11.91, 7.9, 7.36], [4.84, 6.6, 7.35], [7.12, 7.89, 7.27], [8.24, 1.68, 9.49], [8.47, 4.5, 9.45], [3.9, 4.78, 9.32], [3.66, 3.04, 10.79], [10.8, 5.73, 9.22], [10.63, 8.36, 9.49], [6.02, 5.94, 9.61], [5.92, 8.42, 9.59], [5.69, 2.74, 11.95], [9.62, 0.84, 11.59], [7.99, 9.62, 9.24], [11.31, 3.8, 11.9], [12.61, 5.97, 11.73], [7.41, 5.72, 11.6], [10.02, 6.01, 13.65], [8.49, 3.22, 13.65], [11.67, 8.71, 13.67], [6.85, 5.99, 13.39], [5.32, 3.24, 13.64], [8.45, 8.77, 13.47], [3.68, 5.98, 13.48], [2.08, 3.28, 13.6], [5.29, 8.75, 13.39], [10.04, 7.82, 14.07], [8.46, 5.05, 14.04], [6.96, 2.28, 14.16], [6.87, 7.83, 13.95], [5.29, 5.09, 14.02], [3.69, 2.32, 14.05], [13.25, 7.81, 14.07], [11.58, 5.13, 14.16], [10.03, 2.3, 14.1], [10.01, 7.83, 15.98], [8.42, 5.05, 15.97], [6.88, 2.29, 16.03], [6.84, 7.81, 15.88], [5.27, 5.07, 15.93], [3.69, 2.31, 15.95], [13.23, 7.8, 15.97], [11.62, 5.07, 16.02], [10.05, 2.27, 15.98], [10.0, 5.99, 16.49], [8.46, 3.22, 16.53], [11.62, 8.72, 16.53], [6.86, 5.99, 16.49], [5.29, 3.22, 16.49], [8.42, 8.72, 16.48], [3.7, 5.99, 16.52], [2.1, 3.21, 16.51], [5.27, 8.72, 16.55], [10.01, 5.97, 18.38], [8.46, 3.2, 18.44], [11.61, 8.71, 18.45], [6.85, 5.98, 18.38], [5.29, 3.2, 18.38], [8.41, 8.7, 18.38], [13.2, 5.98, 18.4], [11.61, 3.2, 18.4], [14.76, 8.71, 18.45], [10.0, 7.79, 18.94], [8.43, 5.05, 18.93], [6.86, 2.28, 19.0], [6.84, 7.79, 18.99], [5.27, 5.04, 18.9], [3.69, 2.28, 18.9], [13.18, 7.79, 19.03], [11.6, 5.05, 18.87], [10.04, 2.28, 19.02], [13.17, 7.28, 1.08], [8.4, 7.27, 0.92], [10.81, 3.14, 0.83], [6.04, 3.15, 0.94], [6.0, 7.28, 3.08], [10.78, 7.26, 3.08], [3.67, 3.12, 3.04], [8.41, 3.15, 3.1], [4.82, 5.17, 5.22], [9.58, 5.14, 5.16], [2.46, 1.05, 5.18], [7.21, 1.06, 5.23], [7.18, 5.2, 7.36], [12.01, 5.15, 7.22], [4.82, 1.0, 7.28], [9.57, 1.02, 7.39], [6.04, 3.21, 9.5], [10.65, 2.99, 9.57], [8.3, 7.12, 9.38], [13.08, 7.26, 9.6], [8.37, 3.16, 11.57], [11.72, 8.92, 11.68], [9.95, 6.0, 11.46], [8.95, 8.86, 11.5]], "top_of_the_easiest_route_A": [[6.07, 8.25, 24.02], [8.46, 9.47, 23.87], [11.07, 8.27, 23.99], [13.36, 9.54, 24.12], [3.76, 4.09, 23.59], [6.24, 5.48, 23.87], [8.57, 3.92, 23.98], [10.75, 5.46, 23.88], [9.99, 7.76, 20.85], [8.43, 5.04, 20.83], [6.84, 2.28, 20.96], [6.82, 7.77, 20.88], [5.26, 5.02, 20.75], [3.68, 2.25, 20.75], [13.16, 7.75, 20.98], [11.58, 5.03, 20.73], [10.03, 2.28, 20.96], [10.04, 5.92, 21.36], [8.44, 3.24, 21.49], [11.55, 8.68, 21.51], [6.82, 5.91, 21.4], [5.18, 3.23, 21.4], [8.42, 8.72, 21.41], [13.19, 5.83, 21.39], [11.7, 3.24, 21.38], [14.78, 8.69, 21.55], [10.91, 2.66, 24.01], [6.25, 2.65, 23.95], [13.3, 6.86, 24.0], [8.53, 6.82, 24.01], [6.01, 5.94, 0.97], [1.39, 0.45, 0.94], [10.79, 5.93, 0.97], [6.09, 0.45, 0.98], [3.64, 1.8, 0.86], [3.73, 4.59, 0.93], [8.44, 1.8, 0.99], [8.49, 4.58, 0.95], [6.09, 4.59, 3.1], [8.39, 5.94, 3.07], [10.84, 4.55, 3.03], [3.65, 5.89, 3.12], [3.74, 0.48, 3.02], [6.03, 1.81, 3.07], [8.48, 0.48, 3.13], [1.26, 1.82, 3.04], [7.21, 3.88, 5.23], [7.27, 6.65, 5.21], [2.47, 3.89, 5.14], [12.02, 6.65, 5.21], [9.56, 7.97, 5.12], [4.89, 2.57, 5.16], [4.81, 8.0, 5.24], [9.66, 2.51, 5.2], [7.27, 2.52, 7.37], [9.56, 3.9, 7.32], [2.46, 2.56, 7.2], [4.82, 3.86, 7.38], [9.6, 6.66, 7.28], [12.0, 8.0, 7.32], [4.89, 6.68, 7.39], [7.18, 8.02, 7.33], [8.32, 1.77, 9.49], [8.48, 4.66, 9.48], [3.74, 1.79, 9.06], [3.67, 4.56, 9.63], [10.77, 5.93, 9.31], [10.75, 8.76, 9.29], [6.0, 6.06, 9.58], [6.07, 8.64, 9.61], [5.49, 2.57, 11.9], [9.59, 0.79, 11.62], [9.07, 8.62, 11.82], [10.96, 3.97, 11.83], [12.5, 5.98, 11.7], [7.25, 5.58, 11.6], [9.97, 5.98, 13.75], [8.45, 3.18, 13.65], [11.68, 8.67, 13.68], [6.79, 5.92, 13.4], [5.31, 3.13, 13.63], [8.46, 8.67, 13.6], [3.64, 5.91, 13.44], [2.1, 3.21, 13.45], [5.28, 8.69, 13.4], [10.08, 7.78, 14.14], [8.42, 5.0, 14.07], [6.94, 2.21, 14.15], [6.85, 7.75, 13.98], [5.24, 5.0, 14.0], [3.68, 2.25, 14.09], [13.23, 7.76, 14.06], [11.56, 5.07, 14.12], [10.02, 2.25, 14.06], [10.03, 7.8, 16.04], [8.39, 5.01, 15.99], [6.88, 2.25, 16.04], [6.82, 7.76, 15.9], [5.25, 5.01, 15.91], [3.67, 2.26, 15.97], [13.22, 7.75, 15.96], [11.62, 5.0, 16.0], [10.05, 2.24, 15.96], [9.99, 5.94, 16.47], [8.45, 3.18, 16.53], [11.62, 8.68, 16.54], [6.83, 5.94, 16.5], [5.29, 3.17, 16.49], [8.41, 8.67, 16.5], [3.69, 5.94, 16.52], [2.09, 3.17, 16.52], [5.26, 8.68, 16.54], [10.0, 5.94, 18.37], [8.45, 3.17, 18.44], [11.61, 8.69, 18.46], [6.84, 5.95, 18.39], [5.28, 3.18, 18.39], [8.4, 8.68, 18.39], [13.19, 5.95, 18.4], [11.6, 3.17, 18.4], [14.76, 8.69, 18.45], [10.0, 7.77, 18.93], [8.43, 5.03, 18.93], [6.86, 2.26, 19.0], [6.83, 7.77, 18.98], [5.26, 5.02, 18.9], [3.68, 2.25, 18.9], [13.18, 7.76, 19.03], [11.59, 5.03, 18.87], [10.04, 2.26, 19.02], [13.19, 7.32, 1.08], [8.42, 7.32, 0.92], [10.84, 3.19, 0.82], [6.07, 3.2, 0.94], [6.04, 7.34, 3.09], [10.82, 7.31, 3.08], [3.69, 3.18, 3.03], [8.43, 3.21, 3.09], [4.87, 5.26, 5.24], [9.62, 5.24, 5.17], [2.5, 1.12, 5.15], [7.25, 1.15, 5.21], [7.21, 5.29, 7.38], [12.03, 5.26, 7.31], [4.91, 1.09, 7.16], [9.65, 1.13, 7.38], [6.07, 3.28, 9.57], [10.75, 3.14, 9.41], [8.38, 7.38, 9.53], [13.16, 7.34, 9.56], [8.4, 3.21, 11.57], [11.73, 8.8, 11.57], [9.8, 6.04, 11.57], [3.12, 2.46, 11.14]]}, "notes_on_the_results": {"doubts": ["For the Ti interstitial, at the interface: its lowest form has an atom on another element's site, and might come apart.", "For the Ti interstitial, in the perfect crystal: its route in any direction passes a form with an atom on another element's site, and such routes weren't sought systematically."]}, "run_times": ["search for forms and paths on the learned potential PET-MAD (154 atoms): 7,183 s on 16 vCPUs (Intel Xeon).", "r²SCAN relaxations of forms, paths and saddles in the DFT code, 29 runs (97 to 154 atoms): 115 to 2,847 s each on 8 vCPUs (AMD EPYC, Intel Xeon).", "search for forms and paths on the learned potential PET-MAD, 12 runs (97 to 154 atoms): 3 to 2,618 s each on 8 vCPUs (AMD EPYC, Intel Xeon).", "r²SCAN single point, with a search for lower electronic states, in the DFT code, 17 runs (153 to 385 atoms): 43 to 77 s each on one H100.", "PBEsol stresses of the perfect crystal, for its lattice, in the DFT code (6 atoms): 76 s on 16 vCPUs (AMD EPYC).", "PBEsol single point, with a search for lower electronic states, in the DFT code, 4 runs (153 to 154 atoms): 25 to 43 s each on one H100.", "RPBE stresses of the perfect crystal, for its lattice, in the DFT code (6 atoms): 59 s on 16 vCPUs (AMD EPYC).", "RPBE single point, with a search for lower electronic states, in the DFT code, 4 runs (153 to 154 atoms): 20 to 30 s each on one H100.", "r²SCAN single point, with a search for lower electronic states, in the DFT code, 13 runs (96 to 97 atoms): 278 to 1,295 s each on 8 vCPUs (AMD EPYC, AMD EPYC 9755, Intel Xeon).", "PBEsol single point, with a search for lower electronic states, in the DFT code, 4 runs (96 to 97 atoms): 200 to 325 s each on 8 vCPUs (AMD EPYC, AMD EPYC 9755).", "RPBE single point, with a search for lower electronic states, in the DFT code, 4 runs (96 to 97 atoms): 206 to 556 s each on 8 vCPUs (AMD EPYC, Intel Xeon).", "r²SCAN relaxation (97 atoms): 70 s on 8 vCPUs (AMD EPYC).", "r²SCAN relaxation (385 atoms): 18 s on one H100."]}